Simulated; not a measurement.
{"formula": "La2Ta3Si4", "space_group": "P2_1/c", "property": "Bader charges", "method": {"name": "r²SCAN, with Bader's analysis of the density", "program": "our DFT code", "known_error": "In our tests on over 100 crystals, our DFT code's and VASP's mean charges of an element differed by 0.01 e in the median, and by about 0.3 e at most, in perchlorates, where our DFT code's match a calculation with all the electrons."}, "notes": ["Sites are numbered by element in the order of the structure's list, and are given only where an element's atoms differ by 0.05 e or more.", "A Bader charge is not an oxidation state: in a salt it's usually smaller, and in an alloy it also counts how the atoms share the space.", "Our own script averages the atoms' charges, and gives any maximum of the density on a bond between two like atoms of a non-metal or metalloid to those atoms.", "Electrons between the atoms, as in an electride, count as an atom's unless the density has a maximum there.", "The values leave out spin–orbit coupling."], "values": {"mean_charges_e": {"La": 1.27, "Ta": 0.78, "Si": -1.22}, "charges_of_unlike_sites_e": {"Si1": -1.19, "Si2": -1.26}, "mean_basin_volumes_Å3": {"La": 20.3, "Ta": 17.2, "Si": 20.2}}, "structure": {"cell": {"a": 7.192, "b": 7.183, "c": 7.083, "beta": 108.86}, "sites": [["La", "4e", 0.3201, 0.1636, 0.4374], ["Ta", "2a", 0, 0, 0], ["Ta", "4e", 0.2351, 0.6725, 0.2505], ["Si", "4e", 0.0035, 0.1275, 0.6277], ["Si", "4e", 0.4037, 0.5453, 0.6199]], "relaxed_in": "r²SCAN", "starting_structure": "a guess, made by putting other elements into a known structure and scaling its cell"}, "ground_state": {"method": "r²SCAN", "program": "our DFT code", "energy_above_hull_meV_per_atom": 100, "magnetic_order": "none"}, "run_times": {"this_property": ["Our DFT code, r²SCAN single point with Bader charges (18 atoms, 280 k-points): 24 s on 16 vCPUs (AMD EPYC)."]}}